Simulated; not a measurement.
{"series": "Wet etching by OH⁻, with no further water molecules: Ge(SiH₃)–SiH₃, with H or OH on the centre", "what_changes": "the number of OH groups on the centre", "about": "These values are gathered from the members' own records, and the series may have further members that aren't given here. A pair of members is compared in the methods that have both. The methods disagree on it if two put it in opposite orders, each by more than any stated margin, and it's otherwise too close to tell if one is within that margin. Signs are counted likewise. A percentage is null where the mean size is within the margin. Agreement between methods doesn't show that they're right.", "quantities": [{"quantity": "the free-energy barrier at 25 °C, in kJ/mol, as the largest rise from the separate reactants, their complex or an intermediate", "methods_and_checks": ["Each cluster is a free molecule, whose name gives the bond that breaks after a dash, or as atoms 1 and 2 of its SMILES, and one step's rate isn't a film's etch rate. The functionals' values are def2-TZVPD single points by PySCF 2.15.1, in SMD water unless another continuum is named, on B3LYP-D4's structures, which a learned potential proposed, and with B3LYP-D4's vibrations. Any CCSD(T) is Psi4 1.11's DLPNO, with MP2's correction to the basis limit and ωB97M-V's solvation. The separate reactants are the cluster alone, and the etchant with its waters, each at 1 mol/L but for water, which is pure. Every method's barrier is along the path whose top is the lowest found by ωB97M-V, though it may start from a minimum beside that path, and every method's highest free energy is on that same path, which needn't be the lowest by the other methods. These calculations missed their check against measurements. ωB97M-V's barriers are 13 kJ/mol (17%) off on average for molecules in water, and order 49 of 53 clearly different pairs rightly, but its differences are about as far off as the measured ones are large. Against films' etch rates it's 27 kJ/mol (30%) off for Si, Ge and their compounds, and 44 (54%) too low for metals' oxides. It orders only 24 of 35 clear pairs of films rightly, and wrongly makes nitride faster than silica in dilute HF, and Ge slower than Si in H₂O₂.", "The continuum alone hydrates a small ion too weakly, so with few waters the separate reactants lie too high, by tens of kJ/mol where there are none, and the levels above them are too low. The barrier can still be much higher, with so little water to carry a proton or hydrate the group that leaves.", "Water's own path also runs in such a bath, so a barrier above water's doesn't mean that this etchant slows the step."], "members": [{"member": "GeH₂(SiH₃)–SiH₃", "note": "Direct.", "ωB97M-V": 77.8, "PBE0-D3(BJ)": 71.9, "r²SCAN-D4": 68.8, "LC-ωPBE-D3(BJ)": 86.6, "CCSD(T)": 83.4, "ωB97M-V in C-PCM": 54.1}, {"member": "Ge(SiH₃)(OH)₂–SiH₃", "note": "Associative.", "ωB97M-V": 51.8, "PBE0-D3(BJ)": 53.5, "r²SCAN-D4": 47.7, "LC-ωPBE-D3(BJ)": 58.7, "CCSD(T)": 61.2, "ωB97M-V in C-PCM": 43.3}], "agreement": {"margin": 4.0, "all methods": {"on_each_member's_sign": {"agree": 2, "disagree": 0}, "on_each_pair's_order": {"agree": 1, "disagree": 0}}, "PBE0-D3(BJ) against ωB97M-V": {"on_each_member's_sign": {"agree": 2, "disagree": 0}, "on_each_pair's_order": {"agree": 1, "disagree": 0}, "mean_difference": -2.1, "mean_absolute_difference_as_percent_of_the_mean_size": 5.9, "mean_absolute_difference_in_changes_between_members_as_percent_of_their_mean_size": 29.2}, "r²SCAN-D4 against ωB97M-V": {"on_each_member's_sign": {"agree": 2, "disagree": 0}, "on_each_pair's_order": {"agree": 1, "disagree": 0}, "mean_difference": -6.55, "mean_absolute_difference_as_percent_of_the_mean_size": 10.1, "mean_absolute_difference_in_changes_between_members_as_percent_of_their_mean_size": 18.8}, "LC-ωPBE-D3(BJ) against ωB97M-V": {"on_each_member's_sign": {"agree": 2, "disagree": 0}, "on_each_pair's_order": {"agree": 1, "disagree": 0}, "mean_difference": 7.85, "mean_absolute_difference_as_percent_of_the_mean_size": 12.1, "mean_absolute_difference_in_changes_between_members_as_percent_of_their_mean_size": 7.3}, "CCSD(T) against ωB97M-V": {"on_each_member's_sign": {"agree": 2, "disagree": 0}, "on_each_pair's_order": {"agree": 1, "disagree": 0}, "mean_difference": 7.5, "mean_absolute_difference_as_percent_of_the_mean_size": 11.6, "mean_absolute_difference_in_changes_between_members_as_percent_of_their_mean_size": 14.6}, "ωB97M-V in C-PCM against ωB97M-V": {"on_each_member's_sign": {"agree": 2, "disagree": 0}, "on_each_pair's_order": {"agree": 1, "disagree": 0}, "mean_difference": -16.1, "mean_absolute_difference_as_percent_of_the_mean_size": 24.8, "mean_absolute_difference_in_changes_between_members_as_percent_of_their_mean_size": 58.5}}}, {"quantity": "the path's highest free energy above the separate reactants at 25 °C, in kJ/mol", "methods_and_checks": ["Each cluster is a free molecule, whose name gives the bond that breaks after a dash, or as atoms 1 and 2 of its SMILES, and one step's rate isn't a film's etch rate. The functionals' values are def2-TZVPD single points by PySCF 2.15.1, in SMD water unless another continuum is named, on B3LYP-D4's structures, which a learned potential proposed, and with B3LYP-D4's vibrations. Any CCSD(T) is Psi4 1.11's DLPNO, with MP2's correction to the basis limit and ωB97M-V's solvation. The separate reactants are the cluster alone, and the etchant with its waters, each at 1 mol/L but for water, which is pure. Every method's barrier is along the path whose top is the lowest found by ωB97M-V, though it may start from a minimum beside that path, and every method's highest free energy is on that same path, which needn't be the lowest by the other methods. These calculations missed their check against measurements. ωB97M-V's barriers are 13 kJ/mol (17%) off on average for molecules in water, and order 49 of 53 clearly different pairs rightly, but its differences are about as far off as the measured ones are large. Against films' etch rates it's 27 kJ/mol (30%) off for Si, Ge and their compounds, and 44 (54%) too low for metals' oxides. It orders only 24 of 35 clear pairs of films rightly, and wrongly makes nitride faster than silica in dilute HF, and Ge slower than Si in H₂O₂.", "The continuum alone hydrates a small ion too weakly, so with few waters the separate reactants lie too high, by tens of kJ/mol where there are none, and the levels above them are too low. The barrier can still be much higher, with so little water to carry a proton or hydrate the group that leaves.", "Water's own path also runs in such a bath, so a barrier above water's doesn't mean that this etchant slows the step."], "members": [{"member": "GeH₂(SiH₃)–SiH₃", "ωB97M-V": 77.8, "PBE0-D3(BJ)": 71.9, "r²SCAN-D4": 68.8, "LC-ωPBE-D3(BJ)": 86.6, "CCSD(T)": 83.4, "ωB97M-V in C-PCM": 54.1}, {"member": "Ge(SiH₃)(OH)₂–SiH₃", "ωB97M-V": 27.0, "PBE0-D3(BJ)": 21.2, "r²SCAN-D4": 8.9, "LC-ωPBE-D3(BJ)": 35.0, "CCSD(T)": 31.0, "ωB97M-V in C-PCM": -0.9}], "agreement": {"margin": 4.0, "all methods": {"on_each_member's_sign": {"agree": 1, "disagree": 0, "too_close_to_tell": 1}, "on_each_pair's_order": {"agree": 1, "disagree": 0}}, "PBE0-D3(BJ) against ωB97M-V": {"on_each_member's_sign": {"agree": 2, "disagree": 0}, "on_each_pair's_order": {"agree": 1, "disagree": 0}, "mean_difference": -5.85, "mean_absolute_difference_as_percent_of_the_mean_size": 11.2, "mean_absolute_difference_in_changes_between_members_as_percent_of_their_mean_size": 0.2}, "r²SCAN-D4 against ωB97M-V": {"on_each_member's_sign": {"agree": 2, "disagree": 0}, "on_each_pair's_order": {"agree": 1, "disagree": 0}, "mean_difference": -13.6, "mean_absolute_difference_as_percent_of_the_mean_size": 25.9, "mean_absolute_difference_in_changes_between_members_as_percent_of_their_mean_size": 17.9}, "LC-ωPBE-D3(BJ) against ωB97M-V": {"on_each_member's_sign": {"agree": 2, "disagree": 0}, "on_each_pair's_order": {"agree": 1, "disagree": 0}, "mean_difference": 8.4, "mean_absolute_difference_as_percent_of_the_mean_size": 16.0, "mean_absolute_difference_in_changes_between_members_as_percent_of_their_mean_size": 1.6}, "CCSD(T) against ωB97M-V": {"on_each_member's_sign": {"agree": 2, "disagree": 0}, "on_each_pair's_order": {"agree": 1, "disagree": 0}, "mean_difference": 4.8, "mean_absolute_difference_as_percent_of_the_mean_size": 9.2, "mean_absolute_difference_in_changes_between_members_as_percent_of_their_mean_size": 3.1}, "ωB97M-V in C-PCM against ωB97M-V": {"on_each_member's_sign": {"agree": 1, "disagree": 0, "too_close_to_tell": 1}, "on_each_pair's_order": {"agree": 1, "disagree": 0}, "mean_difference": -25.8, "mean_absolute_difference_as_percent_of_the_mean_size": 49.2, "mean_absolute_difference_in_changes_between_members_as_percent_of_their_mean_size": 8.3}}}]}